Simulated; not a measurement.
{"property": "local vibrational modes of a defect", "host": "hexagonal La₂O₃", "formula": "La2O3", "defect": "N on a site of O paired with Si on a site of La", "symbol": "N_O–Si_La", "charge": "+3", "space_group_of_the_host": "P-3m1", "series": ["Local modes of N on a site of O paired with another defect, in hexagonal La₂O₃", "Local modes of N_O–Si_La in hexagonal La₂O₃, by charge", "Local modes of N_O–Si_La(+3) across hosts"], "method": "Every value is calculated by DFT, and not measured, in the plane-wave PAW program VASP 6.6.1, and is in the meta-GGA r²SCAN unless it's under another method's name. The cell has 70 sites, on the lattice of r²SCAN in our DFT code, with one mean-value k-point, a cutoff of 500 eV and the PAW files La_GW, N_GW_new, O_GW_new and Si. Its charge has a uniform background, and its forces no correction for that. Each run began with a rough one in PBEsol, from neutral atoms, whose mismatch in charge can set off a BRMIX warning there. The form and spin that it starts from were the lowest at this charge in HSE06, in a search of many sites, shapes and spins in our DFT code, on an earlier build, in which this charge is stable for some Fermi levels. That leaves out states whose carrier spreads into the host's bands. Such a search misses a lower form in about 4% of cases. r²SCAN relaxed that start, and moved each light atom (N#1 and Si#2) by ±0.02 Å along three axes. The other force constants began as the perfect supercell's in r²SCAN, with guessed springs for new bonds. Those that a local mode needs were then calculated, by further moves along it, until at least 95% of it lay along calculated moves. That analysis is by our own code. To compare methods, the screened hybrid HSE06 and the GGAs PBEsol and RPBE were each set to relax the defect in that cell, and to move it there along the highest of those modes, up to three (only the highest of a degenerate set), allowing for a small change in their shape. All keep that one lattice. Each method's own would change its values. There is no dispersion term, spin–orbit coupling, temperature or zero-point expansion of the lattice.", "lab_check": "For modes of heavier atoms, r²SCAN passed a check against 45 measured lines in semiconductors, with none in an oxide. It found no mode for one. Its harmonic values of the rest were 2.0% off on average and 9% at worst, and its changes between defects in one host were 8% off, with the right sign in 269 of the 270 that were over 3%. HSE06 was about 2% off, and PBEsol and RPBE 3 to 4% too low. Over both H and heavier atoms, 45 isotope shifts were 4.6% off. Most of the measured lines were read in abstracts, reviews and tables, and no mode in a gap of the host's bands was among them.", "known_error": "In 95 defects in oxides, nitrides and other crystals with wide gaps, a cell of about twice this size changed local modes by 0.5% on average and 2.6% at most, but for one that relaxed otherwise. A 2×2×2 k-mesh changed those of about 120 defects by 0.2% on average and 3% at most. Harder PAW files at 950 eV changed 115 defects' modes by 0.5% on average and 7% at most. Moving every atom changed three defects' by at most 0.2%. A mode near a band's edge can count as local in one cell and not in another, and one can be missed if it's weakly localised, above all in a gap, or if it lies mostly on a displaced neighbour. Under 1,000 cm⁻¹ HSE06's values, which come from its forces, are now and then rough. ", "definitions": "A local mode here lies outside the perfect crystal's phonon bands (over 1% above their top, or in a gap and 2.5% clear of them), and has at least 30% of its kinetic energy on the light atoms and their neighbours. The defect's other atoms may have modes of their own, which are given apart, and only where they were calculated and lie over 2% above the bands. The point group is that of the atoms within about 3 Å of the defect, to 0.05 Å. Modes that it makes degenerate are given as one, at their mean, since the cell's shape and its k-points can split them, and can lower the point group too. Wavenumbers are harmonic unless they're called anharmonic, and are for each element's commonest isotope. Whether a mode shows in infrared absorption or Raman scattering isn't calculated. A light atom's force constants and own wavenumbers are with every other atom held, along its three principal axes, and aren't lines of a spectrum. Its quartiles are those of the wavenumbers among which its kinetic energy along that axis is shared once all atoms move. Inside the host's bands these are rough, since they rest mostly on the perfect crystal's force constants, and are no sharp lines. A small v is a vacancy.", "structure_in_r²SCAN": {"shape": "One N lies between the sites, with 1 O at 1.37 Å, 1 Si at 1.81 Å and 2 La at 2.71 to 2.98 Å. One Si lies 0.73 Å from a 7-fold site of La, with 3 O at 1.63 to 1.65 Å and 1 N at 1.81 Å. A 4-fold site of O is empty, 1.47 Å from the N and 2.52 Å from the Si. Those two atoms are 1.81 Å apart.", "point_group": "C1", "atoms_Å": {"N#1": "0.000 0.000 0.000", "Si#2": "1.111 -1.073 -0.945", "O#3": "0.644 0.824 0.885", "O#4": "0.932 -2.678 -0.714", "O#5": "2.558 -0.329 -0.814", "O#6": "0.676 -0.863 -2.521", "La#7": "-1.204 2.420 -0.225", "La#8": "-1.219 0.017 2.720"}, "largest_force_left_eV/Å": 0.005}, "electrons_in_r²SCAN": {"net_spin_μB": 1, "moments_in_the_atoms'_spheres_μB": {"N#1": 0.47, "O#3": 0.24}, "least_gap_within_one_spin_at_the_k_point_eV": 1.9, "energies_of_other_net_spins_above_it_unrelaxed_eV": {"3 μB": 4.23}}, "top_of_the_host's_phonon_bands_in_r²SCAN": "552 cm⁻¹, from the force constants of a perfect cell of 120 sites. Those lack the long-range field of the longest longitudinal optical waves, which may lie higher, or in a gap. Without that field a gap among the optical bands can also close, and a mode in it then isn't listed.", "local_modes": [{"r²SCAN_wavenumber_cm⁻¹": 1076, "degeneracy": 1, "lies": "95% above the host's phonon bands", "motion": "It mainly stretches O#3–N#1.", "shares_of_its_kinetic_energy": {"N#1": 0.56, "O#3": 0.43}, "moves_for_a_longest_of_1": {"N#1": "-0.31 -0.65 -0.69", "Si#2": "-0.08 0.05 0.04", "O#3": "0.39 0.50 0.53", "O#5": "0.04 0.02 0.01"}, "changes_of_bonds_with_those_moves": {"N#1–O#3": 1.81, "N#1–Si#2": -0.66, "N#1–La#7": 0.39, "N#1–La#8": 0.51}, "direction_of_N#1's_move": "46° from the c axis", "isotopes_in_r²SCAN": [{"change": "¹⁵N in place of ¹⁴N at N#1", "wavenumber_cm⁻¹": 1057, "shift_cm⁻¹": -20.0}, {"change": "¹⁸O in place of ¹⁶O at O#3", "wavenumber_cm⁻¹": 1051, "shift_cm⁻¹": -25.9}], "by_method_cm⁻¹": {"r²SCAN": 1076, "HSE06": 1174, "PBEsol": 1082, "RPBE": 1042}, "methods'_range_as_%_of_their_mean": 12.0}, {"r²SCAN_wavenumber_cm⁻¹": 930, "degeneracy": 1, "lies": "69% above the host's phonon bands", "shares_of_its_kinetic_energy": {"Si#2": 0.47, "O#5": 0.26, "O#4": 0.26}, "moves_for_a_longest_of_1": {"N#1": "-0.05 0.06 0.04", "Si#2": "-0.55 -0.83 -0.03", "O#4": "0.11 0.95 -0.17", "O#5": "0.88 0.42 0.10", "O#6": "0.03 0.00 0.07"}, "changes_of_bonds_with_those_moves": {"N#1–Si#2": 0.26, "Si#2–O#4": -1.85, "Si#2–O#5": 1.85, "Si#2–O#6": -0.15}, "direction_of_Si#2's_move": "88° from the c axis", "isotopes_in_r²SCAN": [{"change": "³⁰Si in place of ²⁸Si at Si#2", "wavenumber_cm⁻¹": 916, "shift_cm⁻¹": -14.6}], "by_method_cm⁻¹": {"r²SCAN": 930, "HSE06": 943, "PBEsol": 896, "RPBE": 900}, "methods'_range_as_%_of_their_mean": 5.1}, {"r²SCAN_wavenumber_cm⁻¹": 857, "degeneracy": 1, "lies": "55% above the host's phonon bands", "motion": "It mainly stretches O#6–Si#2.", "shares_of_its_kinetic_energy": {"O#6": 0.62, "Si#2": 0.36}, "moves_for_a_longest_of_1": {"Si#2": "0.17 -0.13 0.53", "O#4": "0.00 0.11 -0.02", "O#6": "-0.32 0.16 -0.94"}, "changes_of_bonds_with_those_moves": {"N#1–Si#2": -0.1, "Si#2–O#4": -0.29, "Si#2–O#5": -0.16, "Si#2–O#6": 1.57}, "direction_of_Si#2's_move": "22° from the c axis", "isotopes_in_r²SCAN": [{"change": "³⁰Si in place of ²⁸Si at Si#2", "wavenumber_cm⁻¹": 847, "shift_cm⁻¹": -9.6}, {"change": "¹⁸O in place of ¹⁶O at O#6", "wavenumber_cm⁻¹": 822, "shift_cm⁻¹": -34.7}], "by_method_cm⁻¹": {"r²SCAN": 857, "HSE06": 871, "PBEsol": 828, "RPBE": 829}, "methods'_range_as_%_of_their_mean": 5.0}, {"r²SCAN_wavenumber_cm⁻¹": 837, "degeneracy": 1, "lies": "52% above the host's phonon bands", "shares_of_its_kinetic_energy": {"O#5": 0.38, "O#4": 0.35, "Si#2": 0.2, "O#6": 0.04}, "moves_for_a_longest_of_1": {"N#1": "0.16 0.00 0.05", "Si#2": "-0.45 0.32 0.00", "O#3": "-0.07 -0.05 -0.07", "O#4": "-0.03 -0.93 0.19", "O#5": "0.93 0.35 0.12", "O#6": "-0.09 0.05 -0.33"}, "changes_of_bonds_with_those_moves": {"N#1–O#3": -0.22, "N#1–Si#2": -0.54, "Si#2–O#4": 1.21, "Si#2–O#5": 1.25, "Si#2–O#6": 0.18}, "direction_of_Si#2's_move": "90° from the c axis", "isotopes_in_r²SCAN": [{"change": "³⁰Si in place of ²⁸Si at Si#2", "wavenumber_cm⁻¹": 831, "shift_cm⁻¹": -6.1}]}, {"r²SCAN_wavenumber_cm⁻¹": 702, "degeneracy": 1, "lies": "27% above the host's phonon bands", "motion": "It's shared by N#1 and Si#2.", "shares_of_its_kinetic_energy": {"N#1": 0.6, "Si#2": 0.24, "O#4": 0.04, "O#3": 0.04, "O#5": 0.04}, "moves_for_a_longest_of_1": {"N#1": "-0.89 0.38 0.24", "Si#2": "0.33 -0.16 -0.24", "O#3": "0.20 0.08 0.13", "O#4": "-0.09 -0.22 0.08", "O#5": "0.22 0.10 0.05", "O#6": "-0.14 0.05 -0.08"}, "changes_of_bonds_with_those_moves": {"N#1–O#3": 0.26, "N#1–Si#2": 1.33, "N#1–La#7": -0.72, "N#1–La#8": -0.59, "Si#2–O#4": 0.14}, "direction_of_N#1's_move": "76° from the c axis", "isotopes_in_r²SCAN": [{"change": "¹⁵N in place of ¹⁴N at N#1", "wavenumber_cm⁻¹": 688, "shift_cm⁻¹": -14.0}, {"change": "³⁰Si in place of ²⁸Si at Si#2", "wavenumber_cm⁻¹": 697, "shift_cm⁻¹": -5.6}]}], "light_atoms_in_r²SCAN": [{"atom": "N#1", "neighbours_Å": {"O#3": 1.37, "Si#2": 1.811, "La#7": 2.712, "La#8": 2.98}, "principal_axes": [{"axis": "-0.19 -0.69 -0.70", "force_constant_eV/Å²": 35.1, "own_wavenumber_cm⁻¹": 826, "quartiles_cm⁻¹": [210, 1080, 1080]}, {"axis": "-0.97 0.22 0.05", "force_constant_eV/Å²": 18.3, "own_wavenumber_cm⁻¹": 595, "quartiles_cm⁻¹": [430, 700, 700]}, {"axis": "-0.12 -0.70 0.71", "force_constant_eV/Å²": 3.47, "own_wavenumber_cm⁻¹": 260, "quartiles_cm⁻¹": [190, 250, 270]}]}, {"atom": "Si#2", "neighbours_Å": {"O#4": 1.631, "O#5": 1.633, "O#6": 1.648, "N#1": 1.811}, "principal_axes": [{"axis": "-0.54 -0.83 -0.10", "force_constant_eV/Å²": 49.0, "own_wavenumber_cm⁻¹": 690, "quartiles_cm⁻¹": [270, 550, 930]}, {"axis": "0.32 -0.32 0.89", "force_constant_eV/Å²": 37.5, "own_wavenumber_cm⁻¹": 604, "quartiles_cm⁻¹": [250, 500, 860]}, {"axis": "-0.78 0.45 0.44", "force_constant_eV/Å²": 33.1, "own_wavenumber_cm⁻¹": 567, "quartiles_cm⁻¹": [260, 500, 700]}]}], "bonds_by_method_Å": {"N#1–O#3": {"r²SCAN": 1.37, "HSE06": 1.348, "PBEsol": 1.362, "RPBE": 1.379}, "mean from Si#2 to O#4, O#5 and O#6": {"r²SCAN": 1.637, "HSE06": 1.634, "PBEsol": 1.652, "RPBE": 1.652}}, "host_crystal": {"primitive_cell_Å": ["3.9352 0.0000 0.0000", "-1.9676 3.4080 0.0000", "0.0000 0.0000 6.1270"], "supercell_matrices": {"70 sites": [[2, -1, 0], [-1, -3, -1], [1, 3, -1]]}}, "run_times": ["r²SCAN relaxation, force constants and local modes, in VASP, in the small cell (70 atoms): 12,726 s on 16 vCPUs (Intel Xeon).", "HSE06 relaxation and displacements, in VASP, in the small cell (70 atoms): 15,893 s on 32 vCPUs (AMD EPYC).", "PBEsol relaxation and displacements, in VASP, in the small cell (70 atoms): 3,530 s on 16 vCPUs (AMD EPYC).", "RPBE relaxation and displacements, in VASP, in the small cell (70 atoms): 4,030 s on 16 vCPUs (AMD EPYC).", "r²SCAN single point at another spin, in VASP, in the small cell (70 atoms): 624 s on 16 vCPUs (Intel Xeon)."]}